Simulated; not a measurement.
{"property": "how strain changes a point defect's energies", "host": "silicon", "formula": "Si", "defect": "Se on a site of Si paired with an interstitial H", "symbol": "Se_Si–H_i", "method": "Plane-wave PAW DFT, in a supercell of 256 sites with one k-point away from Γ, Gaussian smearing of 0.01 eV and no symmetry, at 0 K and without vibrations, dispersion or spin–orbit coupling. Each charge starts from its own lowest site, structure and spin, which a search of many sites, rebonded shapes and random moves had found in r²SCAN and HSE06, without strain and with an older build. HSE06 relaxed the atoms to 0.005 eV/Å without strain, and to 0.01 at each strain of the series. DD-r²SCAN and r²SCAN each moved the atoms again, without strain. Each method has its own lattice and elastic constants, and its cutoff's middle is 510 eV in HSE06, 570 eV in DD-r²SCAN and 570 eV in r²SCAN. DD-r²SCAN is a dielectric-dependent global hybrid on r²SCAN, whose 8.5% of exact exchange is the inverse of r²SCAN's optical permittivity. G₀W₀ gives only the slope of the host's gap, on r²SCAN's orbitals and lattice and among 6×6×6 k-points, and warned that its gap or screening isn't converged. Each relaxed cell was searched for lower electronic states, with an open shell's net spin held. A strained one starts from the unstrained structure and magnetic order, so another form may come lower under strain. Dipoles come from the stress less the perfect supercell's, averaged over the defect's own symmetry. Charged formation energies have Kumagai and Oba's correction, with r²SCAN's static permittivity and its slope in the strain. Their dipoles take the band edge's own slope, in place of the program's estimated offset.", "known_error": "Against measurements, and as a share of their mean size, HSE06 missed the volumes of 12 dopants in Si, Ge, GaAs and diamond by 20% on average, the pressure shifts of 16 levels in Si, Ge, GaAs and InP by 19%, and the traceless dipoles of 6 defects in Si and diamond by 26%, with every clear sign right. Most of those levels' shifts are largely the band's own. No other host was checked, and so no oxide or nitride.", "definitions": "Strain and stress are positive in tension. The conventional cell's a lies along x and its b in the plane of x and y, and tensors are listed as xx, yy, zz, yz, xz and xy. The elastic dipole is minus the formation energy's slope in the strain, with the atoms' chemical potentials fixed. The relaxation volume is that energy's slope in the pressure, where 1 Å³ is 6.24 meV/GPa. It's the crystal's change of volume at a fixed number of sites. An atom's listed neighbours are only its nearest, and may leave out bonds that are over about a tenth longer. A charged defect's values depend on where its electrons go, and have the Fermi level tied to the valence band's top unless they name the conduction band. Where a strain splits either edge, dipoles and slopes take its mean, while the series takes the highest valence state and the lowest conduction one. Under biaxial strain the crystal is a film on the named plane with a free face, and under uniaxial stress a bar along the named direction with free sides, both by linear elasticity. Slopes are for the printed orientation under each equivalent plane or direction. The series takes at each sign the one that lowers the energy most, as if the defect could turn. Each charge is oriented and turned by itself, so the difference of two charges' printed slopes needn't be a level's.", "notes": [], "host_crystal": {"space_group": "Fd-3m", "a_b_c_Å": {"HSE06": [5.439, 5.439, 5.439], "DD-r²SCAN": [5.438, 5.438, 5.438], "r²SCAN": [5.444, 5.444, 5.444]}, "volume_per_atom_Å3": {"HSE06": 20.11, "DD-r²SCAN": 20.1, "r²SCAN": 20.17}, "bulk_modulus_GPa": {"HSE06": 98, "DD-r²SCAN": 99, "r²SCAN": 97}, "elastic_constants_in_HSE06_GPa": {"C11": 169, "C12": 63, "C44": 81}, "band_gap_eV": {"HSE06": 1.14, "DD-r²SCAN": 1.13, "r²SCAN": 0.77}, "gap_under_pressure_meV_per_GPa": {"HSE06": -17.8, "DD-r²SCAN": -17.0, "r²SCAN": -17.7, "G₀W₀": -15.4}, "dipole_to_add_per_unit_charge_for_the_conduction_band_in_HSE06_eV": [-1.7, -1.7, -1.7, 0.0, 0.0, 0.0]}, "states": [{"charge": 1, "net_spin_μB": 0, "structure_in_HSE06": {"point_group_within_0.04_Å": "3m", "in_words": "One Se has 3 Si at 2.43 Å, and lies on a site of Si, which in the perfect crystal has 4 neighbours at a mean 2.35 Å. One H lies between the sites, with 1 Si at 1.52 Å. One Si has 1 H at 1.52 Å and 3 Si at 2.33 Å, and lies 0.77 Å from a site of Si, which in the perfect crystal has 4 neighbours at a mean 2.35 Å.", "nearest_atoms_Å": ["Si 0.32 -0.32 0.32", "Se -1.51 1.51 -1.51", "H 1.19 -1.19 1.19", "Si -1.55 -1.29 1.29", "Si 1.29 -1.29 -1.55", "Si 1.29 1.55 1.29", "Si -2.92 2.92 -0.12", "Si -2.92 0.12 -2.92", "Si -0.12 2.92 -2.92"]}, "Bader_charges_and_volumes_in_HSE06": "Se -1.08 e and 30.3 Å³; H -0.67 e and 6.4 Å³; Si +0.45 e and 17.8 Å³", "elastic_dipole_eV": {"HSE06": [5.6, 5.6, 5.6, -1.6, 1.6, -1.6], "DD-r²SCAN": [5.8, 5.8, 5.8, -1.7, 1.7, -1.7], "r²SCAN": [5.8, 5.8, 5.8, -1.6, 1.6, -1.6]}, "relaxation_volume_Å3": {"HSE06": 9.1, "DD-r²SCAN": 9.5, "r²SCAN": 9.6}, "relaxation_volume_with_the_Fermi_level_at_the_conduction_band_Å3": {"HSE06": 6.3, "DD-r²SCAN": 6.7, "r²SCAN": 6.8}, "slopes_of_the_formation_energy": {"meV_per_%_of_biaxial_strain": {"(0 0 1), (0 1 0), (1 0 0)": {"HSE06": -70, "DD-r²SCAN": -74, "r²SCAN": -74}}, "meV_per_%_of_strain_under_uniaxial_stress": {"[1 1 0], [1 0 -1], [0 1 1]": {"HSE06": -15, "DD-r²SCAN": -17, "r²SCAN": -17}, "[1 -1 0], [1 0 1], [0 1 -1]": {"HSE06": -50, "DD-r²SCAN": -52, "r²SCAN": -52}}}}, {"charge": 0, "net_spin_μB": 1, "structure_in_HSE06": {"point_group_within_0.04_Å": "3m", "in_words": "One H lies between the sites, with 1 Si at 1.52 Å. One Se has 3 Si at 2.45 Å, and lies on a site of Si, which in the perfect crystal has 4 neighbours at a mean 2.35 Å. One Si has 1 H at 1.52 Å and 3 Si at 2.33 Å, and lies 0.75 Å from a site of Si, which in the perfect crystal has 4 neighbours at a mean 2.35 Å.", "nearest_atoms_Å": ["Se 1.52 1.52 -1.52", "Si -0.32 -0.32 0.32", "H -1.20 -1.20 1.20", "Si 1.54 -1.30 1.30", "Si -1.30 1.54 1.30", "Si -1.30 -1.30 -1.54", "Si 2.91 2.91 -0.06", "Si 2.91 0.06 -2.91", "Si 0.06 2.91 -2.91"]}, "Bader_charges_and_volumes_in_HSE06": "H -0.67 e and 6.4 Å³; Se -1.02 e and 30.2 Å³; Si +0.45 e and 17.8 Å³", "elastic_dipole_eV": {"HSE06": [4.9, 4.9, 4.9, -0.1, -0.1, 0.1], "DD-r²SCAN": [5.3, 5.3, 5.3, 0.0, 0.0, 0.0], "r²SCAN": [5.2, 5.2, 5.2, 0.0, 0.0, 0.0]}, "relaxation_volume_Å3": {"HSE06": 8.1, "DD-r²SCAN": 8.6, "r²SCAN": 8.5}, "slopes_of_the_formation_energy": {"meV_per_%_of_biaxial_strain": {"(0 0 1), (0 1 0), (1 0 0)": {"HSE06": -62, "DD-r²SCAN": -67, "r²SCAN": -65}}, "meV_per_%_of_strain_under_uniaxial_stress": {"[1 1 0], [1 0 -1], [0 1 -1]": {"HSE06": -30, "DD-r²SCAN": -32, "r²SCAN": -31}, "[1 -1 0], [0 1 1], [1 0 1]": {"HSE06": -28, "DD-r²SCAN": -31, "r²SCAN": -30}}}}], "levels": [{"transition": "(+1/0)", "above_the_valence_band_eV": {"HSE06": 1.11, "DD-r²SCAN": 1.02, "r²SCAN": 0.77}, "growth_of_its_distance_from_the_valence_band_meV_per_GPa": {"HSE06": -6, "DD-r²SCAN": -5, "r²SCAN": -7}, "growth_of_its_distance_from_the_conduction_band_meV_per_GPa": {"HSE06": -11, "DD-r²SCAN": -12, "r²SCAN": -11}}], "agreement_of_the_methods": "Each of the defect's volumes and slopes has 3 methods. Of the 11 that aren't close to zero, they agree on every sign, and their range is a median 7% of the largest size. They agree on the order of the charges' volumes.", "series_in_HSE06": {"hydrostatic_pressure": {"volume_change_%": [-1.5, 0.0, 1.5], "pressure_GPa": [1.52, 0.0, -1.42], "band_gap_eV": [1.109, 1.136, 1.162], "charge_+1": {"change_in_formation_energy_meV": [84, 0, -84], "the_same_at_the_conduction_band_meV": [57, 0, -58], "mean_distance_from_Se_to_its_3_nearest_Si_Å": [2.423, 2.434, 2.445], "mean_distance_from_H_to_its_1_nearest_Si_Å": [1.522, 1.521, 1.52]}, "charge_0": {"change_in_formation_energy_meV": [73, 0, -76], "mean_distance_from_H_to_its_1_nearest_Si_Å": [1.526, 1.525, 1.525], "mean_distance_from_Se_to_its_3_nearest_Si_Å": [2.438, 2.45, 2.462]}, "(+1/0)_above_the_valence_band_eV": [1.096, 1.107, 1.115]}, "biaxial_strain_on_(0 0 1)_unless_another_is_named": {"strain_%": [-2.0, -1.0, 0.0, 1.0, 2.0], "stress_GPa": [-3.92, -1.9, 0.0, 1.8, 3.49], "volume_change_per_unit_strain": 1.26, "band_gap_eV": [0.89, 1.015, 1.136, 0.965, 0.8], "rise_of_the_valence_top_beyond_its_mean_slope_meV": [97, 46, 0, 86, 169], "what_spin–orbit_coupling_would_add_to_that_rise_meV": [0, 0, 0, -14, -15], "charge_+1": {"change_in_formation_energy_meV": [222, 113, 0, 12, 14], "the_same_at_the_conduction_band_meV": [-24, -8, 0, -159, -322], "mean_distance_from_Se_to_its_3_nearest_Si_Å": [2.416, 2.425, 2.434, 2.443, 2.453], "mean_distance_from_H_to_its_1_nearest_Si_Å": [1.522, 1.522, 1.521, 1.521, 1.52]}, "charge_0": {"change_in_formation_energy_meV": [60, 43, 0, -85, -205], "mean_distance_from_H_to_its_1_nearest_Si_Å": [1.526, 1.526, 1.525, 1.524, 1.523], "mean_distance_from_Se_to_its_3_nearest_Si_Å": [2.427, 2.439, 2.45, 2.457, 2.462]}, "(+1/0)_above_the_valence_band_eV": [0.944, 1.037, 1.107, 1.01, 0.888], "notes": ["At -2%, -1%, +1% and +2%, (+1/0) lies in the conduction band, so the charge 0 isn't stable in the gap there, though the supercell holds it."]}, "uniaxial_stress_along_[1 1 0]_unless_another_is_named": {"strain_%": [-1.0, 0.0, 1.0], "stress_GPa": [-1.76, 0.0, 1.7], "volume_change_per_unit_strain": 0.59, "band_gap_eV": [1.027, 1.136, 1.048], "rise_of_the_valence_top_beyond_its_mean_slope_meV": [74, 0, 40], "what_spin–orbit_coupling_would_add_to_that_rise_meV": [-13, 0, -5], "charge_+1": {"direction": ["[1 1 0]", null, "[1 -1 0]"], "change_in_formation_energy_meV": [88, 0, -14], "the_same_at_the_conduction_band_meV": [-21, 0, -102], "mean_distance_from_Se_to_its_3_nearest_Si_Å": [2.427, 2.434, 2.436], "mean_distance_from_H_to_its_1_nearest_Si_Å": [1.521, 1.521, 1.521]}, "charge_0": {"direction": ["[1 -1 0]", null, "[1 1 0]"], "change_in_formation_energy_meV": [14, 0, -35], "mean_distance_from_H_to_its_1_nearest_Si_Å": [1.525, 1.525, 1.524], "mean_distance_from_Se_to_its_3_nearest_Si_Å": [2.442, 2.45, 2.452]}, "(+1/0)_above_the_valence_band_eV": [1.032, 1.107, 1.085], "notes": ["At -1% and +1%, (+1/0) lies in the conduction band, so the charge 0 isn't stable in the gap there, though the supercell holds it."]}}, "run_times": ["HSE06 relaxation and search for lower states of the perfect supercell, in the DFT code (256 atoms): 48 s on one H200.", "HSE06 relaxation and search for lower states, in the DFT code, 2 runs (257 atoms): 58 to 79 s each on one H100.", "HSE06 relaxations and searches for lower states under strain of the perfect supercell, in the DFT code, 4 runs (256 atoms): 83 to 147 s each on one H200.", "HSE06 relaxations and searches for lower states under strain, in the DFT code, 2 runs (257 atoms): 401 to 437 s each on one H100.", "DD-r²SCAN relaxation and search for lower states of the perfect supercell, in the DFT code (256 atoms): 62 s on one H200.", "DD-r²SCAN relaxation and search for lower states, in the DFT code, 2 runs (257 atoms): 74 to 102 s each on one H100.", "r²SCAN relaxation and search for lower states of the perfect supercell, in the DFT code (256 atoms): 229 s on 16 vCPUs (AMD EPYC).", "r²SCAN relaxation and search for lower states, in the DFT code, 2 runs (257 atoms): 365 to 411 s each on 16 vCPUs (AMD EPYC, AMD EPYC 9755)."]}